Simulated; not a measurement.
{"material": "P31c Si₃N₄(10-10) on R-3m NaTmS₂(10-14)", "family": "junctions of semiconductors and insulators", "design": {"substrate": "NaTmS2", "film": "Si3N4 P31c", "fit": 1}, "method": "One abrupt interface between two stoichiometric slabs in vacuum, at 0 K, with the film strained to the substrate. Indices are on the axes of each space group's standard setting. Each crystal was relaxed beforehand in r²SCAN+rVV10 in VASP. The learned potential PET-MAD ranked its faces and endings, and with D3 chose the arrangement, and but for magnetic metals and some other magnets set the film's thinning and inner displacements and each slab's far face, which DFT holds as they are. r²SCAN+rVV10 in our DFT code (PAW, 480 eV, dipole correction) relaxed up to 6 Å on each side of the interface, and the same atoms of each slab alone, for up to three pairs of endings. The values are those of the pair with the highest work of separation less the cost of its two cuts, which is the potential's less what the bare slabs gain in DFT. Band edges are those of the unstrained bulk crystals in HSE06, plus any spin–orbit shift from r²SCAN in VASP, lined up by the atoms' potentials in each slab's middle, and followed to the interface along any field there.", "check_against_measurements": {"summary": "The valence offsets were compared with published measurements on 103 pairs, whatever face was measured, and the conduction offsets on 40, many of them derived from measured gaps. They were 0.91 and 0.93 eV off (root mean square). Half of the valence offsets were within 0.38 eV, but 19 missed by over 1 eV, and the worst by 3.9 eV. Sorted afterwards, those with a face that is said to be made neutral by a partly filled plane, or with a warning of a field, did no better than predicting no change, and those with a gap of over 6 eV were about 1.2 eV off. The work and the dipole are unchecked. About a fifth of the library was added after this comparison: most of its magnets, ordered alloys and semimetals, every crystal of over 24 atoms, and those with Pr, Nd or a noble gas.", "properties": {"valence offset": {"bar": "missed, with a mean error in a change of 0.92 eV, against a bar of 0.35 and 1.76 for predicting no change", "least_change_taken_as_resolved": "0.95 eV"}, "conduction offset": {"bar": "missed, with a mean error in a change of 0.70 eV, against a bar of 0.35 and 1.42 for predicting no change", "least_change_taken_as_resolved": "0.95 eV"}}}, "known_limit": "Where our DFT code holds a lanthanide's 4f shell in the core, it uses pslibrary's PAW files with an added f projector. That projector was set by agreement with VASP, so a repeat in VASP isn't wholly independent.", "warnings": ["The 4f electrons of Tm are held in the core, as for a trivalent atom, by pslibrary's PAW files with an added f projector that was set by agreement with VASP.", "Only those faces of Si₃N₄ that have small cells were tried, so it may have one of lower energy.", "Nothing tests how far the two crystals would react in time, or whether this interface could be grown. Other faces, endings or oxygen contents can give very different values."], "caution": "Some of these results are doubtful; see the notes after them.", "substrate": {"formula": "NaTmS2", "space_group": "R-3m", "lattice_lengths_A": [3.896, 3.896, 19.649], "face": "(10-14)", "cells_in_the_ending": 1, "outer_planes_before_relaxing": "NaTmS₂, NaTmS₂ at 2.9 Å", "on_the_relaxed_bare_face": "each element's outermost atom lies at a depth of 0.0 Å for S, 0.1 Å for Na and 0.3 Å for Tm", "hse06_gap_eV": 3.17, "r2scan_rvv10_gap_without_spin_orbit_coupling_eV": 2.67, "spin_orbit_coupling_included": true, "bare_ionisation_energy_eV": 5.76, "bare_electron_affinity_eV": 2.6}, "film": {"formula": "Si3N4", "space_group": "P31c", "lattice_lengths_A": [7.744, 7.744, 5.614], "face": "(10-10)", "cells_in_the_ending": 1, "outer_planes_before_relaxing": "Si, SiN at 0.7 Å, N₄ at 1.2 Å, Si at 1.7 Å (the cut goes through a plane of Si₂, and leaves it partly filled, with Si)", "on_the_relaxed_bare_face": "each element's outermost atom lies at a depth of 0.0 Å for Si and 0.1 Å for N", "note": "The lattice lengths are the unstrained crystal's, and the bare levels the strained film's.", "hse06_gap_eV": 6.14, "r2scan_rvv10_gap_without_spin_orbit_coupling_eV": 5.31, "spin_orbit_coupling_included": false, "bare_ionisation_energy_eV": 6.9, "bare_electron_affinity_eV": 0.76}, "fit": "2 cells of Si₃N₄(10-10) on 3 of NaTmS₂(10-14), with [1-210] along [20-2-1], in 92.9 Å² and 252 atoms; the film is strained by +4.1% and +2.6% in the plane and −2.0% along its normal", "values": {"valence_offset_eV": -0.68, "conduction_offset_eV": 2.3, "work_of_separation_J_per_m2": 1.26, "shortest_distance_across_A": 2.14, "interface_dipole_eV": 0.45, "alignment": "straddling (type I), with the lower conduction edge in NaTmS₂ and the higher valence edge in NaTmS₂"}, "standard_errors": {}, "definitions": {"valence_offset_eV": "The film's valence edge less the substrate's.", "conduction_offset_eV": "The film's conduction edge less the substrate's.", "work_of_separation_J_per_m2": "The energy to part the interface into two relaxed slabs, with the film still strained.", "shortest_distance_across_A": "The shortest distance between an atom of the substrate and one of the film.", "interface_dipole_eV": "How far joining raises the film's levels against the substrate's, from where a common vacuum level puts them."}, "search": ["the learned potential PET-MAD, with D3's dispersion, relaxed 32 placings of 2 pairs of endings, and has a work of separation of 1.32 J/m² for this one", "NaTmS₂ ends, before relaxing and in one cell of its face, in NaTmS₂, NaTmS₂ at 2.9 Å", "Si₃N₄ ends, before relaxing and in one cell of its face, in Si, SiN at 0.7 Å, N₄ at 1.2 Å, Si at 1.7 Å (the cut goes through a plane of Si₂, and leaves it partly filled, with Si)", "the potential has no spin, and was given Y in place of Tm"], "other_endings": ["in the same DFT with Si₃N₄ ending in N₂, Si₂N at 0.5 Å, Si at 1.1 Å, Si at 1.7 Å (the cut goes through a plane of N₄, and leaves it partly filled, with N₂), which ranks 1.14 J/m² behind: valence offset −2.52 eV, conduction offset +0.46 eV, dipole +1.13 eV and work of separation 0.68 J/m², with a bare ionisation energy of 9.41 eV for Si₃N₄ and Si–S nearest across (its joined cell's furthest atom, of S, moved 1.13 Å; less sure, for states deep in a bare slab's gap)"], "bonding": "shortest distance across 2.14 Å (Si–S, the film's atom first); contacts within 1.17 times their covalent radii and 0.7 Å of both atoms' shortest: Si–S 2.2 per nm² at 2.14–2.18 Å, N–Tm 2.2 per nm² at 2.28–2.36 Å", "structure": {"cell_A": [[0.0, 7.946, 0.0], [-11.688, 0.0, 0.0], [0.0, 0.0, 51.2]], "symbols": "S Na Tm S S Na Tm S S Na Tm S S Na Tm S S Na Tm S S Na Tm S S Na Tm S S Na Tm S S Na Tm S S Na Tm S S Na Tm S S Na Tm S S Na Tm S S Na Tm S S Na Tm S S Na Tm S S Na Tm S S Na Tm S S Na Tm S S Na Tm S S Na Tm S Si Si N N N N N Si Si Si Si N N N N N N Si Si Si Si N N N N N Si Si Si Si N N N N N Si Si Si Si N N N N N N Si Si Si Si N N N N N Si Si Si Si N N N N N Si Si Si Si N N N N N N Si Si Si Si N N N N N Si Si Si Si N N N N N Si Si Si Si N N N N N N Si Si Si Si N N N N N Si Si Si Si N N N N N Si Si Si Si N N N N N N Si Si Si Si N N N N N Si Si Si Si N N N N N Si Si Si Si N N N N N N Si Si Si Si N N N N N Si Si", "substrate_atoms": 84, "positions_from_the_learned_potential_A": [[-5.84, 6.44, 6.71], [-7.79, 4.38, 6.84], [-7.79, 0.28, 7.0], [-5.84, 2.21, 6.92], [-7.79, 0.43, 9.65], [-5.84, 6.29, 9.64], [-5.84, 2.36, 9.65], [-3.9, 4.24, 9.74], [-5.84, 2.41, 12.42], [-7.79, 0.3, 12.5], [-7.79, 4.28, 12.5], [-5.84, 6.14, 12.59], [-7.79, 4.32, 15.2], [-5.84, 2.22, 15.28], [-5.84, 6.19, 15.28], [-3.9, 0.11, 15.37], [-5.84, 6.23, 17.98], [-7.79, 4.13, 18.07], [-7.79, 0.15, 18.07], [-5.84, 2.02, 18.15], [-7.77, 0.19, 20.79], [-5.87, 6.04, 20.91], [-5.85, 2.13, 20.97], [-3.88, 4.02, 21.21], [-5.89, 2.13, 23.74], [-7.97, 0.01, 23.56], [-8.03, 3.8, 24.17], [-6.09, 5.97, 23.94], [-1.95, 6.44, 6.71], [-3.89, 4.38, 6.84], [-3.9, 0.28, 7.0], [-1.95, 2.21, 6.92], [-3.9, 0.43, 9.65], [-1.95, 6.29, 9.64], [-1.95, 2.36, 9.65], [-0.0, 4.24, 9.74], [-1.95, 2.41, 12.42], [-3.9, 0.3, 12.5], [-3.9, 4.28, 12.5], [-1.95, 6.14, 12.59], [-3.9, 4.32, 15.2], [-1.95, 2.22, 15.28], [-1.95, 6.19, 15.28], [-0.0, 0.11, 15.37], [-1.95, 6.23, 17.98], [-3.9, 4.13, 18.07], [-3.9, 0.15, 18.07], [-1.95, 2.02, 18.15], [-3.92, 0.17, 20.86], [-1.95, 6.07, 20.86], [-1.99, 2.06, 20.91], [-0.03, 3.96, 20.94], [-1.88, 2.07, 23.64], [-3.91, 0.11, 24.15], [-3.85, 3.76, 24.05], [-1.63, 5.97, 23.85], [-9.74, 6.44, 6.71], [-11.69, 4.38, 6.84], [-11.69, 0.28, 7.0], [-9.74, 2.21, 6.92], [-11.69, 0.43, 9.65], [-9.74, 6.29, 9.64], [-9.74, 2.36, 9.65], [-7.79, 4.24, 9.74], [-9.74, 2.41, 12.42], [-11.69, 0.3, 12.5], [-11.69, 4.28, 12.5], [-9.74, 6.14, 12.59], [-11.69, 4.32, 15.2], [-9.74, 2.22, 15.28], [-9.74, 6.19, 15.28], [-7.79, 0.11, 15.37], [-9.74, 6.23, 17.98], [-11.69, 4.13, 18.07], [-11.69, 0.15, 18.07], [-9.74, 2.02, 18.15], [-0.0, 0.19, 20.77], [-9.71, 6.01, 20.85], [-9.69, 2.1, 20.84], [-7.78, 3.96, 21.09], [-9.78, 1.97, 23.51], [-11.54, 0.04, 23.51], [-11.58, 3.91, 23.59], [-9.75, 5.74, 23.59], [-9.7, 6.59, 44.49], [-6.66, 5.05, 43.94], [-5.52, 6.31, 44.41], [-8.32, 5.77, 44.1], [-6.28, 3.53, 44.29], [-3.95, 0.29, 44.09], [-6.92, 0.92, 43.72], [-5.61, 7.87, 43.51], [-8.49, 0.79, 43.02], [-8.43, 5.81, 42.27], [-6.68, 2.55, 43.02], [-8.43, 2.4, 42.36], [-6.88, 5.14, 42.14], [-5.48, 7.44, 41.85], [-8.5, 7.45, 41.84], [-4.03, 4.94, 41.87], [-5.39, 2.31, 41.74], [-9.7, 3.21, 41.46], [-5.5, 5.79, 41.35], [-5.51, 0.84, 40.79], [-8.47, 7.79, 40.17], [-4.06, 0.77, 39.8], [-6.98, 0.73, 39.83], [-9.39, 3.47, 39.72], [-5.43, 5.7, 39.63], [-8.38, 6.24, 39.33], [-9.71, 5.08, 39.09], [-9.7, 2.08, 38.71], [-6.78, 6.06, 38.55], [-6.78, 1.11, 38.16], [-5.45, 2.27, 37.92], [-8.36, 1.73, 37.63], [-6.47, 7.45, 37.53], [-4.08, 4.68, 37.41], [-6.99, 4.75, 37.4], [-5.56, 3.79, 37.03], [-8.47, 4.8, 36.44], [-8.48, 1.78, 35.88], [-6.81, 7.21, 35.84], [-8.39, 6.38, 35.65], [-7.01, 0.95, 35.34], [-5.55, 3.44, 35.34], [-8.47, 3.44, 35.34], [-4.08, 0.95, 35.34], [-5.47, 6.39, 35.03], [-9.74, 7.21, 34.84], [-5.56, 1.79, 34.8], [-5.55, 4.8, 34.24], [-8.48, 3.79, 33.65], [-4.06, 4.74, 33.28], [-7.0, 4.68, 33.27], [-9.39, 7.45, 33.15], [-5.43, 1.73, 33.06], [-8.38, 2.26, 32.76], [-9.71, 1.1, 32.52], [-9.7, 6.06, 32.14], [-6.78, 2.09, 31.98], [-6.78, 5.08, 31.59], [-5.45, 6.24, 31.35], [-8.38, 5.67, 31.06], [-6.5, 3.45, 30.92], [-4.06, 0.75, 30.85], [-6.99, 0.78, 30.88], [-5.55, 7.81, 30.52], [-8.44, 0.82, 29.87], [-8.47, 5.75, 29.33], [-6.79, 3.19, 29.2], [-8.32, 2.29, 28.88], [-7.0, 4.91, 28.86], [-5.58, 7.46, 28.87], [-8.39, 7.41, 28.84], [-4.0, 5.07, 28.68], [-5.52, 2.36, 28.27], [-9.59, 2.51, 27.6], [-5.58, 5.8, 28.49], [-5.58, 0.73, 27.62], [-8.45, 7.8, 27.16], [-3.97, 0.89, 26.93], [-6.84, 0.24, 26.51], [-9.18, 3.57, 26.3], [-5.44, 5.75, 26.77], [-8.38, 6.28, 26.3], [-9.63, 5.14, 26.69], [-6.67, 6.52, 25.92], [-3.86, 6.59, 44.49], [-0.81, 5.05, 43.94], [-11.37, 6.31, 44.41], [-2.48, 5.77, 44.1], [-0.44, 3.53, 44.29], [-9.8, 0.29, 44.09], [-1.08, 0.92, 43.72], [-11.46, 7.87, 43.51], [-2.65, 0.79, 43.02], [-2.59, 5.81, 42.27], [-0.83, 2.55, 43.02], [-2.58, 2.4, 42.36], [-1.03, 5.14, 42.14], [-11.32, 7.44, 41.85], [-2.66, 7.45, 41.84], [-9.87, 4.94, 41.87], [-11.24, 2.31, 41.74], [-3.86, 3.21, 41.46], [-11.34, 5.79, 41.35], [-11.36, 0.84, 40.79], [-2.63, 7.79, 40.17], [-9.9, 0.77, 39.8], [-1.13, 0.73, 39.83], [-3.55, 3.47, 39.72], [-11.28, 5.7, 39.63], [-2.53, 6.24, 39.33], [-3.86, 5.08, 39.09], [-3.86, 2.08, 38.71], [-0.94, 6.06, 38.55], [-0.93, 1.11, 38.16], [-11.29, 2.27, 37.92], [-2.51, 1.73, 37.63], [-0.63, 7.45, 37.53], [-9.93, 4.68, 37.41], [-1.14, 4.75, 37.4], [-11.41, 3.79, 37.03], [-2.63, 4.8, 36.44], [-2.64, 1.78, 35.88], [-0.97, 7.21, 35.84], [-2.54, 6.38, 35.65], [-1.16, 0.95, 35.34], [-11.39, 3.44, 35.34], [-2.63, 3.44, 35.34], [-9.93, 0.95, 35.34], [-11.31, 6.39, 35.03], [-3.89, 7.21, 34.84], [-11.4, 1.79, 34.8], [-11.39, 4.8, 34.24], [-2.64, 3.79, 33.65], [-9.9, 4.74, 33.28], [-1.16, 4.68, 33.27], [-3.55, 7.45, 33.15], [-11.28, 1.73, 33.06], [-2.53, 2.26, 32.76], [-3.86, 1.1, 32.52], [-3.86, 6.06, 32.14], [-0.94, 2.09, 31.98], [-0.93, 5.08, 31.59], [-11.29, 6.24, 31.35], [-2.52, 5.68, 31.09], [-0.67, 3.45, 30.9], [-9.91, 0.73, 30.83], [-1.13, 0.78, 30.87], [-11.39, 7.79, 30.47], [-2.59, 0.84, 29.9], [-2.59, 5.76, 29.37], [-0.93, 3.19, 29.16], [-2.47, 2.29, 28.87], [-1.14, 4.92, 28.81], [-11.43, 7.44, 28.8], [-2.55, 7.43, 28.89], [-9.84, 5.11, 28.48], [-11.35, 2.37, 28.2], [-3.8, 2.51, 27.65], [-11.42, 5.79, 28.31], [-11.41, 0.72, 27.56], [-2.62, 7.83, 27.23], [-9.79, 0.88, 26.91], [-1.03, 0.19, 26.5], [-3.55, 3.59, 26.35], [-11.34, 5.69, 26.53], [-2.68, 6.28, 26.47], [-3.83, 5.12, 26.92], [-1.05, 6.46, 25.88]], "relaxed_positions_A": [[-5.84, 6.44, 6.71], [-7.79, 4.38, 6.84], [-7.79, 0.28, 7.0], [-5.84, 2.21, 6.92], [-7.79, 0.43, 9.65], [-5.84, 6.29, 9.64], [-5.84, 2.36, 9.65], [-3.9, 4.24, 9.74], [-5.84, 2.41, 12.42], [-7.79, 0.3, 12.5], [-7.79, 4.28, 12.5], [-5.84, 6.14, 12.59], [-7.79, 4.32, 15.2], [-5.84, 2.22, 15.28], [-5.84, 6.19, 15.28], [-3.9, 0.11, 15.37], [-5.84, 6.23, 17.98], [-7.79, 4.13, 18.07], [-7.79, 0.15, 18.07], [-5.84, 2.02, 18.15], [-7.77, 0.2, 20.75], [-5.88, 6.01, 20.89], [-5.86, 2.12, 20.94], [-3.89, 3.96, 21.2], [-5.91, 2.12, 23.69], [-7.98, -0.03, 23.5], [-8.07, 3.75, 24.16], [-6.1, 5.9, 23.9], [-1.95, 6.44, 6.71], [-3.89, 4.38, 6.84], [-3.9, 0.28, 7.0], [-1.95, 2.21, 6.92], [-3.9, 0.43, 9.65], [-1.95, 6.29, 9.64], [-1.95, 2.36, 9.65], [-0.0, 4.24, 9.74], [-1.95, 2.41, 12.42], [-3.9, 0.3, 12.5], [-3.9, 4.28, 12.5], [-1.95, 6.14, 12.59], [-3.9, 4.32, 15.2], [-1.95, 2.22, 15.28], [-1.95, 6.19, 15.28], [0.0, 0.11, 15.37], [-1.95, 6.23, 17.98], [-3.9, 4.13, 18.07], [-3.9, 0.15, 18.07], [-1.95, 2.02, 18.15], [-3.92, 0.19, 20.81], [-1.96, 6.06, 20.83], [-2.0, 2.04, 20.87], [-0.03, 3.9, 20.89], [-1.89, 2.06, 23.57], [-3.93, 0.05, 24.06], [-3.85, 3.69, 24.02], [-1.62, 5.89, 23.8], [-9.74, 6.44, 6.71], [-11.69, 4.38, 6.84], [-11.69, 0.28, 7.0], [-9.74, 2.21, 6.92], [-11.69, 0.43, 9.65], [-9.74, 6.29, 9.64], [-9.74, 2.36, 9.65], [-7.79, 4.24, 9.74], [-9.74, 2.41, 12.42], [-11.69, 0.3, 12.5], [-11.69, 4.28, 12.5], [-9.74, 6.14, 12.59], [-11.69, 4.32, 15.2], [-9.74, 2.22, 15.28], [-9.74, 6.19, 15.28], [-7.79, 0.11, 15.37], [-9.74, 6.23, 17.98], [-11.69, 4.13, 18.07], [-11.69, 0.15, 18.07], [-9.74, 2.02, 18.15], [-0.01, 0.2, 20.73], [-9.7, 5.99, 20.82], [-9.68, 2.08, 20.8], [-7.79, 3.9, 21.05], [-9.8, 1.96, 23.46], [-11.55, 0.01, 23.46], [-11.59, 3.86, 23.46], [-9.77, 5.66, 23.56], [-9.69, 6.59, 44.46], [-6.65, 5.06, 43.91], [-5.51, 6.32, 44.38], [-8.31, 5.77, 44.07], [-6.27, 3.53, 44.26], [-3.94, 0.29, 44.06], [-6.91, 0.92, 43.69], [-5.6, 7.87, 43.48], [-8.48, 0.8, 42.99], [-8.42, 5.81, 42.24], [-6.67, 2.55, 42.99], [-8.42, 2.4, 42.33], [-6.87, 5.14, 42.11], [-5.47, 7.44, 41.82], [-8.49, 7.46, 41.81], [-4.02, 4.95, 41.84], [-5.38, 2.31, 41.71], [-9.69, 3.21, 41.43], [-5.49, 5.79, 41.32], [-5.5, 0.84, 40.76], [-8.46, 7.8, 40.14], [-4.05, 0.77, 39.77], [-6.97, 0.73, 39.8], [-9.38, 3.48, 39.69], [-5.42, 5.71, 39.6], [-8.37, 6.24, 39.3], [-9.7, 5.08, 39.06], [-9.69, 2.09, 38.68], [-6.77, 6.06, 38.52], [-6.77, 1.11, 38.13], [-5.44, 2.27, 37.89], [-8.35, 1.73, 37.6], [-6.46, 7.45, 37.5], [-4.07, 4.68, 37.38], [-6.98, 4.75, 37.37], [-5.55, 3.79, 37.0], [-8.46, 4.8, 36.41], [-8.47, 1.79, 35.85], [-6.8, 7.21, 35.81], [-8.38, 6.39, 35.62], [-7.0, 0.95, 35.31], [-5.54, 3.45, 35.31], [-8.46, 3.44, 35.31], [-4.07, 0.95, 35.31], [-5.46, 6.39, 35.0], [-9.72, 7.21, 34.81], [-5.55, 1.79, 34.77], [-5.54, 4.8, 34.21], [-8.47, 3.79, 33.62], [-4.05, 4.75, 33.25], [-6.99, 4.68, 33.24], [-9.38, 7.45, 33.12], [-5.42, 1.73, 33.03], [-8.37, 2.27, 32.73], [-9.7, 1.11, 32.49], [-9.69, 6.06, 32.11], [-6.77, 2.09, 31.95], [-6.77, 5.08, 31.56], [-5.44, 6.25, 31.32], [-8.38, 5.67, 31.02], [-6.5, 3.45, 30.89], [-4.05, 0.75, 30.82], [-6.98, 0.78, 30.84], [-5.54, 7.82, 30.48], [-8.43, 0.82, 29.84], [-8.46, 5.75, 29.29], [-6.79, 3.19, 29.16], [-8.31, 2.28, 28.84], [-6.99, 4.91, 28.82], [-5.57, 7.46, 28.83], [-8.39, 7.41, 28.8], [-3.99, 5.06, 28.63], [-5.51, 2.36, 28.24], [-9.58, 2.51, 27.57], [-5.57, 5.8, 28.45], [-5.57, 0.73, 27.58], [-8.44, 7.8, 27.12], [-3.96, 0.89, 26.89], [-6.83, 0.23, 26.48], [-9.14, 3.56, 26.25], [-5.44, 5.75, 26.73], [-8.38, 6.28, 26.26], [-9.62, 5.12, 26.64], [-6.68, 6.51, 25.87], [-3.85, 6.59, 44.46], [-0.8, 5.06, 43.91], [-11.36, 6.32, 44.38], [-2.47, 5.77, 44.07], [-0.43, 3.53, 44.26], [-9.79, 0.29, 44.06], [-1.07, 0.92, 43.69], [-11.45, 7.87, 43.48], [-2.64, 0.8, 42.99], [-2.58, 5.81, 42.24], [-0.82, 2.55, 42.99], [-2.57, 2.4, 42.33], [-1.02, 5.14, 42.11], [-11.31, 7.44, 41.82], [-2.65, 7.46, 41.81], [-9.86, 4.95, 41.84], [-11.22, 2.31, 41.71], [-3.85, 3.21, 41.43], [-11.33, 5.79, 41.32], [-11.35, 0.84, 40.76], [-2.62, 7.8, 40.14], [-9.89, 0.77, 39.77], [-1.12, 0.73, 39.8], [-3.54, 3.48, 39.69], [-11.27, 5.71, 39.6], [-2.52, 6.24, 39.3], [-3.85, 5.08, 39.06], [-3.85, 2.09, 38.68], [-0.93, 6.06, 38.52], [-0.92, 1.11, 38.13], [-11.28, 2.27, 37.89], [-2.5, 1.73, 37.6], [-0.62, 7.45, 37.5], [-9.92, 4.68, 37.38], [-1.13, 4.75, 37.37], [-11.4, 3.79, 37.0], [-2.62, 4.8, 36.41], [-2.62, 1.79, 35.85], [-0.96, 7.21, 35.81], [-2.53, 6.39, 35.62], [-1.15, 0.95, 35.31], [-11.38, 3.45, 35.31], [-2.62, 3.44, 35.31], [-9.92, 0.95, 35.31], [-11.3, 6.39, 35.0], [-3.88, 7.21, 34.81], [-11.39, 1.79, 34.77], [-11.38, 4.8, 34.21], [-2.63, 3.79, 33.62], [-9.89, 4.75, 33.25], [-1.14, 4.68, 33.24], [-3.54, 7.45, 33.12], [-11.27, 1.73, 33.03], [-2.52, 2.27, 32.73], [-3.85, 1.11, 32.49], [-3.85, 6.06, 32.11], [-0.93, 2.09, 31.95], [-0.92, 5.08, 31.56], [-11.28, 6.25, 31.32], [-2.51, 5.69, 31.05], [-0.67, 3.45, 30.87], [-9.9, 0.73, 30.81], [-1.12, 0.78, 30.83], [-11.38, 7.79, 30.44], [-2.58, 0.84, 29.86], [-2.58, 5.77, 29.33], [-0.93, 3.19, 29.13], [-2.46, 2.29, 28.82], [-1.13, 4.92, 28.77], [-11.41, 7.44, 28.77], [-2.55, 7.43, 28.85], [-9.83, 5.1, 28.44], [-11.34, 2.37, 28.16], [-3.8, 2.51, 27.61], [-11.41, 5.79, 28.28], [-11.4, 0.72, 27.52], [-2.62, 7.82, 27.18], [-9.78, 0.88, 26.88], [-1.01, 0.17, 26.46], [-3.56, 3.58, 26.28], [-11.33, 5.69, 26.51], [-2.68, 6.28, 26.41], [-3.84, 5.12, 26.86], [-1.05, 6.43, 25.83]], "largest_force_eV_per_A": 0.031}, "notes_on_the_results": {"warnings": ["Alone, the slab of Si₃N₄ has states deep in its gap, as a face that isn't fully reconstructed does. Its bare levels, the dipole and the work may therefore be far from a real surface's, and so may the line-up where the crystals hardly bond."]}, "run_times": ["structure search with the learned potential PET-MAD and D3 (252 atoms): 1,118 s on 16 vCPUs (AMD EPYC).", "r²SCAN+rVV10 potentials and edges of a bulk crystal in our DFT code, 2 runs (4 to 28 atoms): 8 s each on 16 vCPUs (AMD EPYC, Intel Xeon).", "HSE06 band edges of a bulk crystal in our DFT code (4 atoms): 19 s on 16 vCPUs (AMD EPYC).", "HSE06 band edges of a bulk crystal in our DFT code (28 atoms): 12 s on 16 vCPUs (AMD EPYC).", "r²SCAN+rVV10 relaxation of a slab in our DFT code, 5 runs (84 to 252 atoms): 79 to 757 s each on 16 vCPUs (AMD EPYC, Intel Xeon).", "r²SCAN+rVV10 single point of a slab in our DFT code, 5 runs (84 to 252 atoms): 83 to 325 s each on 16 vCPUs (AMD EPYC, Intel Xeon)."]}